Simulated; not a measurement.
{"film": "amorphous Ga–Zn oxide (Ga:Zn = 2:1)", "defect": "two H in an oxygen vacancy", "series": "Pairs of H in oxygen vacancies in amorphous Ga–Zn oxide (Ga:Zn = 2:1), from site to site", "method": "Plane-wave PAW DFT in our DFT code, at the one k-point (¼, ¼, ¼) and at the film's own fixed lattice. r²SCAN found the structures, with the middle of a smooth cutoff at 330 eV in the searches and then at 540 eV. HSE06, DD-PBE0 and HISS are single points at those structures, at 510 eV. DD-PBE0 has 1/ε∞ = 0.313 of exact exchange, by the film's calculated ε∞, and HISS is a double range-separated hybrid. An even number of electrons was relaxed without spin, and then tested for a lower magnetic state in r²SCAN, but in the hybrids only at saddles with a narrow gap. \"HSE06, relaxed\" is no single point, but has each structure converged again in HSE06. At each charge DFT relaxed starting structures about the site, and for a full shell that stayed there a learned potential proposed more. The lowest form at the site was taken, which needn't be the lowest in the cell. Where hops were searched, it then settled, step by step, into any lower minimum that it reaches with its electrons kept, either over less than 0.2 eV or, if that minimum is no hop away, by a way no higher than its lowest hop. Values are for the settled form unless they say otherwise. At charge 0 only forms with both H on metals were searched, and others may lie lower. At +2, which was searched less widely, the pair is H₂, or one H on metal with a hydroxyl near it. A hop moves an O or H by over 1.5 Å to another site, or changes what an H is bonded to. It keeps any trapped electrons at every minimum and saddle on its way, and in r²SCAN has a barrier back of at least 0.15 eV. Its barrier is r²SCAN's highest saddle over the start, with no zero-point energy or correction for images. Where it has several, those within 0.1 eV of that one were tested too, and some lower ones, as where its prefactor is large. Its rate adds the waiting time over any of them that lengthens the wait by a quarter or more in some method. An untested one may still be the slowest. A rate is along that one way, and counts no time in any minimum but the start. A hop's end may fall further. A single hop may be undone, so these aren't the activation energies of diffusion. Climbing-image nudged elastic bands (NEBs) ran towards the likeliest neighbouring minima. A saddle was sought at each hump, and any that converged was relaxed down both sides, until saddles, or NEBs with no hump, joined the two ends, or a few rounds had run. The lowest hops found are given, with each sort of end in turn. Rates are from harmonic transition-state theory with quantum modes and no thermal expansion, times Skodje and Truhlar's tunnelling factor for a parabolic barrier. A prefactor is one saddle's rate divided by exp(−barrier/kT), so it includes the zero-point energy, which the barrier leaves out. Every method's rate has r²SCAN's prefactor, in which any other mode within 15 cm⁻¹ of zero counts as 15. The modes are the whole cell's, at the lower cutoff. Structures and charges are r²SCAN's. In, Ga and Zn count as bonded to O within 2.65, 2.35 and 2.5 Å, and to H within 2.45, 2.2 and 2.25. A bond to O is broken or made if it passes that by 0.15 Å on both sides. Coordinates are in Å from the O, the vacant site, the H or the middle of two H.", "film's_making": "The film is modelled by 8 cubic, periodic and stoichiometric cells of 168 atoms, with no surface and no hydrogen of their own. A learned potential cooled each from a melt, at 10 K/ps from 1,900 to 700 K, at no pressure. r²SCAN relaxed the cells to zero pressure, though a cube keeps a shear stress of about 1 GPa, and aged them: it put a vacancy (neutral, and +2) or a proton at each O, or a hydride beside each metal atom, relaxed, undid that and relaxed again, and kept any form that was over 0.04 eV lower with no O–O or metal–metal bond. A wider search can still find lower ones. A sputtered or ALD film isn't made so, and its structure may differ.", "known_errors": "At 34 sites r²SCAN's search was repeated with twice the effort and another seed. Of their 50 lowest barriers, 37 stayed within 0.05 eV. The rest moved by a median of 24%, and three several-fold, mostly as the defect began in another form. At the full cutoff and with opposite finite differences, 12 hops' r²SCAN prefactors moved by 0.08 of a decade (root mean square; 20%), but the harmonic approximation itself wasn't tested. Converged again in cells eight times as large, in r²SCAN at the lower cutoff, 61 barriers moved by 0.10 eV (root mean square; 12% of their mean), and most where the defect rearranges the film widely. Nine more had saddles whose filled level lay over r²SCAN's conduction edge or within 0.3 eV of it, and at least four of those ionised. Even with their electrons kept at the defect, the nine fell by 25% on average (17% in HSE06 at those structures), and two by over 75%. At the same structures, 31 r²SCAN barriers differed in VASP by 0.05 eV (root mean square; 6%). Against the RPA at the same structures, 36 barriers of defects with H were on average 12% lower in r²SCAN, and 7 to 8% in HSE06 and DD-PBE0, while HISS's scattered by 12%. For 24 of bare vacancies, the root mean square difference was 5% in HSE06 and DD-PBE0, 10% in r²SCAN and 14% in HISS.", "lab_check": "We found no measured barrier or rate that is known to be this defect's, so these values are unchecked. Models of films' anneals and transistors' drift that were built on like calculations have missed their tests against measurements.", "cell": {"atoms": "Ga48 Zn24 O96", "side_Å": 12.9, "film's_density_g/cm³": 5.08}, "site": "cell 7, site 112 (Ga2Zn), an O that was chosen at random, apart from its cell's others", "charges": [{"charge": "0", "start": {"vacant_O_site_in_the_perfect_film": {"its_metals_(and_how_many_O_each_has)": "Ga at 1.84 Å (5 O), Ga at 1.88 Å (4 O), Zn at 1.96 Å (4 O)", "Bader_charge_e": -1.32, "electron's_potential_energy_over_the_mean_at_O_eV": 0.31}, "hydrogen_is": "two H on metals", "hydrogen": [{"nearest_O_Å": 2.47, "its_metals": "Ga at 1.57 Å (3 O), Ga at 1.91 Å (4 O), Zn at 2.24 Å (3 O)", "other_H_Å": 2.183, "Bader_charge_e": -0.5}, {"nearest_O_Å": 2.581, "its_metals": "Ga at 1.72 Å (4 O), Zn at 1.73 Å (3 O)", "other_H_Å": 2.183, "Bader_charge_e": -0.47}]}, "search": "31 relaxations at neighbouring places, 23 NEBs and 24 saddles", "hops": [{"hop": "H moves among the metals", "saddles_on_the_way": 1, "H_moves_Å": [2.94, 0.8], "film's_change": {"furthest_move": "O by 1.15 Å", "move_over_0.5_Å": "4 O, 1 Ga and 1 Zn", "bonds_broken": "1 Ga–O and 1 Zn–O", "bonds_made": "2 Ga–O and 1 Zn–O"}, "saddle": {"its_unstable_mode_moves_most": "H", "hydrogen": [{"nearest_O_Å": 2.524, "its_metals": "Ga at 1.77 Å (4 O), Ga at 2.13 Å (4 O)", "other_H_Å": 2.418, "Bader_charge_e": -0.5}, {"nearest_O_Å": 2.614, "its_metals": "Ga at 1.64 Å (4 O), Zn at 1.69 Å (3 O)", "other_H_Å": 2.418, "Bader_charge_e": -0.47}], "atoms_within_3.5_Å_of_the_moving_H_xyz": "H 0.00 0.00 0.00; Ga 1.47 0.40 0.91; Ga -1.33 -1.36 -0.96; H 1.35 -0.06 -2.00; O -1.99 -1.39 0.70; O 0.65 -0.81 2.34; O 1.39 2.15 0.37; O 2.33 -1.12 0.23; O 0.37 -2.58 -0.57; Zn -1.53 -0.32 2.20; O -1.75 0.02 -2.20; Ga 1.75 -1.59 -1.54; Zn 0.00 0.60 -2.77; Ga 1.09 -2.33 1.28; O -0.09 2.44 -2.25; O -1.15 1.46 2.87; Ga 1.43 2.82 -1.31", "imaginary_wavenumber_cm⁻¹": 122}, "end": {"hydrogen_is": "two H on metals", "hydrogen": [{"nearest_O_Å": 2.328, "its_metals": "Ga at 1.53 Å (3 O), Zn at 2.23 Å (4 O)", "other_H_Å": 3.227, "Bader_charge_e": -0.36}, {"nearest_O_Å": 2.579, "its_metals": "Ga at 1.62 Å (4 O), Zn at 1.69 Å (3 O)", "other_H_Å": 3.227, "Bader_charge_e": -0.47}]}, "end_over_the_start_eV": {"r²SCAN": 0.51, "HSE06": 0.51, "DD-PBE0": 0.48, "HISS": 0.42, "HSE06, relaxed": 0.52}, "barrier_eV": {"r²SCAN": 0.71, "HSE06": 0.79, "DD-PBE0": 0.88, "HISS": 1.06, "HSE06, relaxed": 0.8}, "barrier's_range_across_methods": {"eV": 0.35, "percent_of_their_mean": 42}, "repeats": [{"method": "Exact exchange with RPA correlation in our DFT code, on r²SCAN's orbitals, with a screening cutoff of 200 eV and at the same k-point and structures. The program warns of so coarse a mesh, but in one InGaZnO₄ cell a 2×2×2 one moved a level and two barriers by under 0.01 eV (about 1% of a barrier).", "barrier_eV": 0.81}], "zero-point_change_eV": -0.08, "rates": {"100 °C": {"prefactor_THz": 4.6, "log10_of_the_rate_per_second": {"r²SCAN": 3.1, "HSE06": 2.0, "DD-PBE0": 0.8, "HISS": -1.7, "HSE06, relaxed": 1.8}, "range_in_decades": 4.8, "H's_rate_over_D's": 1.4}, "250 °C": {"prefactor_THz": 2.6, "log10_of_the_rate_per_second": {"r²SCAN": 5.6, "HSE06": 4.8, "DD-PBE0": 4.0, "HISS": 2.2, "HSE06, relaxed": 4.7}, "range_in_decades": 3.4, "H's_rate_over_D's": 1.2}, "400 °C": {"prefactor_THz": 2.0, "log10_of_the_rate_per_second": {"r²SCAN": 7.0, "HSE06": 6.4, "DD-PBE0": 5.7, "HISS": 4.3, "HSE06, relaxed": 6.3}, "range_in_decades": 2.6, "H's_rate_over_D's": 1.2}}}, {"hop": "from two H on metals to H₂", "saddles_on_the_way": 1, "H_moves_Å": [3.26, 1.66], "film's_change": {"furthest_move": "O by 0.40 Å"}, "saddle": {"its_unstable_mode_moves_most": "H", "hydrogen": [{"nearest_O_Å": 2.545, "its_metals": "Ga at 1.87 Å (4 O), Zn at 1.98 Å (3 O), Ga at 2.08 Å (3 O)", "other_H_Å": 1.039, "Bader_charge_e": -0.16}, {"nearest_O_Å": 2.445, "its_metals": "Zn at 1.87 Å (3 O), Ga at 1.99 Å (4 O)", "other_H_Å": 1.039, "Bader_charge_e": -0.33}], "atoms_within_3.5_Å_of_the_moving_H_xyz": "H 0.00 0.00 0.00; H 0.55 0.85 -0.21; Ga 0.82 -1.67 0.14; Zn -0.81 1.05 -1.48; Ga -1.81 -0.99 0.29; O 1.48 -0.95 1.84; O -2.49 0.37 -0.88; O 0.18 -2.27 -1.66; Ga 0.74 2.78 0.27; O -0.80 2.81 -0.76; O 0.14 0.44 -3.00; Ga 1.16 0.58 2.76; O 0.72 2.18 2.01; O 2.56 -1.56 -0.61; O -2.44 -0.71 1.97; O 0.24 -3.05 1.26; Ga 0.71 -1.28 -3.12", "imaginary_wavenumber_cm⁻¹": 834}, "end": {"hydrogen_is": "H₂", "hydrogen": [{"nearest_O_Å": 2.21, "other_H_Å": 0.74, "Bader_charge_e": -0.05}, {"nearest_O_Å": 1.992, "other_H_Å": 0.74, "Bader_charge_e": 0.03}], "trapped_electrons": {"of_the_highest_filled_level": "Zn with 3 O has 17% (and gains 0.43 e), Ga with 4 O has 14% (and gains 0.49 e), Ga with 3 O has 10% (and gains 0.36 e)", "closest_of_those_metals": "Zn–Ga at 2.44 Å, against 2.72 in the perfect film"}}, "end_over_the_start_eV": {"r²SCAN": 0.27, "HSE06": 0.28, "DD-PBE0": 0.32, "HISS": 0.34, "HSE06, relaxed": 0.28}, "barrier_eV": {"r²SCAN": 1.6, "HSE06": 1.72, "DD-PBE0": 1.82, "HISS": 1.94, "HSE06, relaxed": 1.73}, "barrier's_range_across_methods": {"eV": 0.34, "percent_of_their_mean": 19}, "zero-point_change_eV": -0.11, "rates": {"100 °C": {"prefactor_THz": 240.0, "log10_of_the_rate_per_second": {"r²SCAN": -7.3, "HSE06": -8.8, "DD-PBE0": -10.2, "HISS": -11.8, "HSE06, relaxed": -9.0}, "range_in_decades": 4.6, "H's_rate_over_D's": 2.9}, "250 °C": {"prefactor_THz": 98.0, "log10_of_the_rate_per_second": {"r²SCAN": -1.5, "HSE06": -2.6, "DD-PBE0": -3.5, "HISS": -4.7, "HSE06, relaxed": -2.6}, "range_in_decades": 3.2, "H's_rate_over_D's": 2.1}, "400 °C": {"prefactor_THz": 66.0, "log10_of_the_rate_per_second": {"r²SCAN": 1.8, "HSE06": 1.0, "DD-PBE0": 0.2, "HISS": -0.7, "HSE06, relaxed": 0.9}, "range_in_decades": 2.5, "H's_rate_over_D's": 1.8}}}, {"hop": "from two H on metals to one H on metal and a hydroxyl", "saddles_on_the_way": 2, "H_moves_Å": [0.56, 3.22], "film's_change": {"furthest_move": "Zn by 1.93 Å", "move_over_0.5_Å": "2 Zn and 2 O", "bonds_broken": "4 Zn–O", "bonds_made": "3 Zn–O"}, "saddle": {"its_unstable_mode_moves_most": "H", "hydrogen": [{"nearest_O_Å": 2.502, "its_metals": "Ga at 1.57 Å (3 O), Ga at 1.76 Å (4 O)", "other_H_Å": 2.401, "Bader_charge_e": -0.45}, {"nearest_O_Å": 1.326, "next_O_Å": 2.6, "between_those_O_Å": 2.97, "nearest_O's_metals": "Ga at 1.82 Å (4 O), Ga at 1.86 Å (4 O)", "its_metals": "Zn at 1.62 Å (2 O), Ga at 2.09 Å (4 O)", "other_H_Å": 2.401, "Bader_charge_e": 0.1}], "atoms_within_3.5_Å_of_the_moving_H_xyz": "H 0.00 0.00 0.00; O -0.55 -0.06 -1.20; Zn 0.48 0.91 1.25; Ga 0.25 -1.68 -1.21; H -1.11 -0.88 1.94; Ga -0.08 1.63 -1.83; O -0.21 -2.57 0.34; Ga 0.48 -1.65 1.97; O -1.09 1.87 2.02; O 0.05 2.92 -0.54; O 2.05 -1.94 -1.48; O 2.27 -1.98 1.50; O 1.61 2.49 1.69; O 1.45 1.41 -2.79", "imaginary_wavenumber_cm⁻¹": 1002}, "end": {"hydrogen_is": "one H on metal and a hydroxyl", "hydrogen": [{"nearest_O_Å": 2.425, "its_metals": "Ga at 1.61 Å (3 O), Ga at 1.79 Å (4 O)", "other_H_Å": 3.181, "Bader_charge_e": -0.46}, {"nearest_O_Å": 0.974, "next_O_Å": 2.54, "between_those_O_Å": 3.5, "nearest_O's_metals": "Ga at 1.94 Å (4 O), Ga at 2.13 Å (4 O)", "other_H_Å": 3.181, "Bader_charge_e": 0.6}], "trapped_electrons": {"of_the_highest_filled_level": "Zn with 3 O has 27% (and gains 0.68 e), Ga with 4 O has 18% (and gains 0.48 e)", "closest_of_those_metals": "Zn–Ga at 2.53 Å, against 3.16 in the perfect film"}}, "end_over_the_start_eV": {"r²SCAN": 1.33, "HSE06": 1.36, "DD-PBE0": 1.51, "HISS": 1.75, "HSE06, relaxed": 1.37}, "barrier_eV": {"r²SCAN": 2.35, "HSE06": 2.49, "DD-PBE0": 2.63, "HISS": 2.82, "HSE06, relaxed": 2.49}, "barrier's_range_across_methods": {"eV": 0.47, "percent_of_their_mean": 18}, "zero-point_change_eV": -0.09, "rates": {"100 °C": {"prefactor_THz": 370.0, "log10_of_the_rate_per_second": {"r²SCAN": -17.2, "HSE06": -19.0, "DD-PBE0": -20.9, "HISS": -23.5, "HSE06, relaxed": -19.1}, "range_in_decades": 6.3, "H's_rate_over_D's": 2.5}, "250 °C": {"prefactor_THz": 170.0, "log10_of_the_rate_per_second": {"r²SCAN": -8.4, "HSE06": -9.7, "DD-PBE0": -11.1, "HISS": -12.9, "HSE06, relaxed": -9.8}, "range_in_decades": 4.5, "H's_rate_over_D's": 1.8}, "400 °C": {"prefactor_THz": 130.0, "log10_of_the_rate_per_second": {"r²SCAN": -3.5, "HSE06": -4.5, "DD-PBE0": -5.6, "HISS": -7.0, "HSE06, relaxed": -4.5}, "range_in_decades": 3.5, "H's_rate_over_D's": 1.6}}}]}], "note_on_the_runs": "A run of rough relaxations has up to four, with the time of all and the steps of the longest.", "run_times": ["rough r²SCAN relaxations of a search, in our DFT code, 8 runs (169 atoms): 688 to 1,448 s each on 4 vCPUs (AMD EPYC, Intel Xeon).", "rough r²SCAN bands, with their saddles and descents, in our DFT code, 23 runs (169 atoms): 277 to 4,257 s each on 4 vCPUs (AMD EPYC, Intel Xeon).", "r²SCAN saddle search and single point, in our DFT code, 3 runs (169 atoms): 234 to 425 s each on 8 vCPUs (AMD EPYC, Intel Xeon).", "single points in HSE06, DD-PBE0, HISS, with the search for lower states, in our DFT code, 6 runs (169 atoms): 37 to 51 s each on one H100.", "HSE06 saddle search and single point, in our DFT code, 3 runs (169 atoms): 28 to 34 s each on one H100.", "r²SCAN relaxation and single point, in our DFT code, 3 runs (169 atoms): 191 to 255 s each on 8 vCPUs (AMD EPYC, Intel Xeon).", "HSE06 relaxation and single point, in our DFT code, 3 runs (169 atoms): 22 to 28 s each on one H100.", "the whole cell's rough r²SCAN force constants, by finite differences, in our DFT code, 4 runs (169 atoms): 175 to 181 s each on one H100.", "single point with r²SCAN, then the RPA, in our DFT code, 2 runs (169 atoms): 92 to 107 s each on one H100."]}